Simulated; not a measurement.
{"series": "Competing phases: a (hkl) superlattice of perovskite SrTiO₃ and SrHfO₃, with 1 and 1 planes of cations in turn, stress-free", "what_changes": "the layers' plane", "about": "These values are gathered from the members' own records, and the series may have further members that aren't given here. A pair of members is compared in the methods that have both. The methods disagree on it if two put it in opposite orders, each by more than any stated margin, and it's otherwise too close to tell if one is within that margin. Signs are counted likewise. A percentage is null where the mean size is within the margin. Agreement between methods doesn't show that they're right.", "quantities": [{"quantity": "its energy over the compounds into which it could split, in meV per formula unit", "methods_and_checks": ["DFT in VASP at 0 K, in small ordered cells, from structures that the learned potential PET-MAD proposed. Each functional has its own relaxations, but for HSE06, which is on the r²SCAN+rVV10 structures. For such cells it has no check against measurements."], "members": [{"member": "(001)", "r²SCAN+rVV10": 58.3, "PBEsol": 59.3, "LDA": 67.8, "HSE06": 60.6}, {"member": "(110)", "r²SCAN+rVV10": 86.1, "PBEsol": 83.3, "LDA": 100.6, "HSE06": 76.3}, {"member": "(111)", "r²SCAN+rVV10": 61.8, "PBEsol": 64.7, "LDA": 68.6, "HSE06": 59.4}], "agreement": {"margin": 1.5, "all methods": {"on_each_member's_sign": {"agree": 3, "disagree": 0}, "on_each_pair's_order": {"agree": 2, "disagree": 0, "too_close_to_tell": 1}}, "PBEsol against r²SCAN+rVV10": {"on_each_member's_sign": {"agree": 3, "disagree": 0}, "on_each_pair's_order": {"agree": 3, "disagree": 0}, "mean_difference": 0.367, "mean_absolute_difference_as_percent_of_the_mean_size": 3.2, "mean_absolute_difference_in_changes_between_members_as_percent_of_their_mean_size": 20.5}, "LDA against r²SCAN+rVV10": {"on_each_member's_sign": {"agree": 3, "disagree": 0}, "on_each_pair's_order": {"agree": 2, "disagree": 0, "too_close_to_tell": 1}, "mean_difference": 10.3, "mean_absolute_difference_as_percent_of_the_mean_size": 14.9, "mean_absolute_difference_in_changes_between_members_as_percent_of_their_mean_size": 27.7}, "HSE06 against r²SCAN+rVV10": {"on_each_member's_sign": {"agree": 3, "disagree": 0}, "on_each_pair's_order": {"agree": 2, "disagree": 0, "too_close_to_tell": 1}, "mean_difference": -3.3, "mean_absolute_difference_as_percent_of_the_mean_size": 7.0, "mean_absolute_difference_in_changes_between_members_as_percent_of_their_mean_size": 43.5}}}]}